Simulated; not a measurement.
{"formula": "CuPdP2O7", "space_group": "C2/c", "property": "phonon spectrum", "method": {"name": "harmonic phonons by finite displacements in r²SCAN", "program": "The DFT code for the forces and phonopy 4.13 for the interpolation, with our own scripts for the force constants and sums", "known_error": "In our tests of r²SCAN on magnetic insulators, mostly with a U, the highest optical frequency at Γ, without any longitudinal shift, was typically 1% from the measured one and at worst 35% (17 crystals), and the entropy, which lacks the spins' part, up to 22% too low (4)."}, "notes": ["The force constants are from frozen waves at 6 distinct wavevectors, on a superlattice that is at least 10 Å across.", "The LO–TO splitting is from Born charges and ε∞ found by perturbation theory with PBEsol+U, on the crystal as relaxed in PBEsol+U, with a U of 7 eV on Cu, so the longitudinal modes and the highest frequency are less sure than the rest.", "The optical frequencies at Γ are without the shift of the longitudinal modes.", "The sums over the modes are given whether or not the crystal survives to each temperature, and leave out anharmonicity, thermal expansion and the spins' part.", "An instability between the calculated wavevectors could be missed, as could a weak one to a uniform strain.", "The Debye temperature is that of a Debye spectrum with the same mean frequency, and can lie far from the usual one, which rests on the sound waves.", "The dispersion's lines are in the reciprocal axes of the conventional cell, and run from Γ up to the wave that doubles the primitive cell. A point with * is interpolated, which is least sure for the lowest branches, and can make a real mode imaginary. At ζ = 0 the longitudinal modes have their shift for that direction.", "Wavevectors q are in the reciprocal axes of the conventional cell.", "The remaining notes are on the crystal's structure and ground state.", "r²SCAN can choose the wrong magnetic order, or give one to a crystal that really has none."], "caution": "The crystal's structure or ground state is in some doubt; see the notes after the results.", "values": {"has_imaginary_modes": false, "highest_frequency_cm-1": 1236, "optical_frequencies_at_gamma_cm-1": [79, 88, 105, 113, 118, 124, 124, 135, 153, 162, 169, 193, 196, 202, 207, 215, 232, 255, 256, 271, 273, 284, 314, 323, 332, 348, 359, 366, 378, 406, 422, 437, 441, 456, 462, 471, 503, 528, 533, 551, 571, 579, 583, 620, 635, 638, 668, 752, 752, 898, 898, 960, 973, 973, 979, 1032, 1053, 1068, 1137, 1156, 1172, 1181, 1192], "highest_longitudinal_frequency_at_gamma_cm-1": 1232, "frequencies_at_zone_boundary_cm-1": {"q = (0, 0, 1/2)": [56, 56, 70, 70, 80, 80, 121, 121, 129, 129, 155, 155, 171, 171, 180, 180, 195, 195, 216, 216, 252, 252, 269, 269, 306, 306, 338, 338, 343, 343, 383, 383, 428, 428, 430, 430, 450, 450, 486, 486, 537, 537, 563, 563, 588, 588, 628, 628, 655, 655, 752, 752, 900, 900, 966, 966, 982, 982, 1060, 1060, 1130, 1130, 1168, 1168, 1187, 1187], "q = (1/2, 1/2, 1/2)": [58, 70, 80, 88, 96, 99, 104, 114, 135, 137, 152, 162, 171, 178, 185, 188, 190, 202, 210, 228, 242, 262, 266, 274, 282, 307, 317, 331, 335, 368, 372, 392, 400, 432, 436, 437, 452, 454, 467, 485, 531, 544, 561, 573, 576, 587, 623, 635, 651, 665, 751, 755, 898, 900, 967, 970, 978, 980, 1046, 1047, 1084, 1087, 1162, 1186, 1196, 1230], "q = (1, 0, 1/2)": [61, 61, 82, 82, 98, 98, 104, 104, 124, 124, 158, 158, 171, 171, 183, 183, 201, 201, 235, 235, 240, 240, 279, 279, 302, 302, 321, 321, 357, 357, 382, 382, 407, 407, 439, 439, 452, 452, 476, 476, 544, 544, 559, 559, 591, 591, 629, 629, 664, 664, 751, 751, 904, 904, 972, 972, 993, 993, 1057, 1057, 1078, 1078, 1179, 1179, 1193, 1193], "q = (1, 0, 0)": [65, 70, 74, 91, 93, 105, 118, 121, 130, 134, 138, 157, 163, 166, 182, 185, 188, 215, 220, 223, 238, 255, 275, 284, 296, 297, 316, 332, 352, 355, 377, 394, 415, 417, 434, 442, 445, 447, 475, 483, 531, 535, 563, 577, 585, 590, 633, 636, 661, 661, 749, 756, 900, 908, 962, 984, 984, 992, 1030, 1057, 1071, 1102, 1171, 1187, 1189, 1201], "q = (1/2, 1/2, 0)": [69, 71, 85, 86, 90, 98, 110, 121, 129, 140, 143, 166, 166, 174, 178, 184, 196, 206, 213, 236, 240, 257, 258, 275, 280, 314, 318, 339, 344, 349, 367, 400, 417, 424, 435, 442, 444, 454, 465, 498, 529, 543, 558, 569, 579, 590, 610, 640, 657, 662, 753, 754, 897, 902, 959, 977, 980, 985, 1036, 1059, 1076, 1090, 1168, 1174, 1198, 1236]}, "dispersion_cm-1": {"(ζ, 0, 0)": {"ζ = 0": [0, 0, 0, 79, 88, 105, 113, 118, 124, 124, 135, 153, 162, 169, 193, 197, 202, 210, 215, 232, 255, 256, 273, 282, 284, 314, 323, 332, 348, 360, 366, 378, 406, 422, 439, 441, 460, 462, 471, 503, 528, 536, 551, 571, 583, 594, 620, 638, 653, 668, 752, 752, 899, 911, 960, 973, 979, 987, 1033, 1053, 1068, 1137, 1172, 1181, 1192, 1192], "ζ = 1/2*": [42, 46, 72, 78, 83, 107, 111, 124, 133, 133, 137, 145, 163, 166, 181, 196, 198, 206, 220, 228, 248, 264, 274, 276, 284, 305, 324, 340, 347, 358, 362, 391, 405, 429, 430, 443, 450, 456, 479, 489, 532, 533, 556, 574, 587, 590, 625, 637, 657, 665, 750, 754, 899, 909, 961, 977, 982, 990, 1031, 1054, 1070, 1120, 1171, 1187, 1188, 1198], "ζ = 1": [65, 70, 74, 91, 93, 105, 118, 121, 130, 134, 138, 157, 163, 166, 182, 185, 188, 215, 220, 223, 238, 255, 275, 284, 296, 297, 316, 332, 352, 355, 377, 394, 415, 417, 434, 442, 445, 447, 475, 483, 531, 535, 563, 577, 585, 590, 633, 636, 661, 661, 749, 756, 900, 908, 962, 984, 984, 992, 1030, 1057, 1071, 1102, 1171, 1187, 1189, 1201]}, "(0, ζ, 0)": {"ζ = 0": [0, 0, 0, 79, 88, 108, 113, 118, 124, 124, 135, 153, 162, 169, 196, 196, 205, 207, 215, 232, 255, 257, 271, 273, 287, 314, 323, 332, 348, 359, 366, 380, 416, 422, 437, 441, 456, 463, 471, 509, 528, 533, 551, 571, 579, 584, 620, 635, 638, 672, 752, 762, 898, 899, 960, 973, 979, 983, 1032, 1063, 1068, 1137, 1156, 1181, 1192, 1232], "ζ = 1/2*": [68, 76, 77, 87, 95, 106, 116, 119, 129, 129, 142, 154, 167, 170, 182, 196, 203, 205, 209, 220, 245, 258, 265, 269, 283, 314, 320, 334, 340, 350, 384, 394, 401, 435, 435, 441, 448, 450, 466, 498, 529, 542, 559, 566, 581, 589, 610, 641, 656, 662, 753, 756, 896, 903, 959, 978, 980, 983, 1036, 1059, 1076, 1089, 1163, 1176, 1204, 1232], "ζ = 1": [65, 70, 74, 91, 93, 105, 118, 121, 130, 134, 138, 157, 163, 166, 182, 185, 188, 215, 220, 223, 238, 255, 275, 284, 296, 297, 316, 332, 352, 355, 377, 394, 415, 417, 434, 442, 445, 447, 475, 483, 531, 535, 563, 577, 585, 590, 633, 636, 661, 661, 749, 756, 900, 908, 962, 984, 984, 992, 1030, 1057, 1071, 1102, 1171, 1187, 1189, 1201]}, "(0, 0, ζ)": {"ζ = 0": [0, 0, 0, 79, 88, 105, 113, 118, 124, 124, 135, 153, 162, 169, 193, 197, 202, 208, 215, 233, 255, 256, 273, 274, 284, 314, 327, 332, 348, 360, 366, 378, 406, 422, 437, 441, 462, 463, 471, 503, 528, 542, 551, 571, 583, 593, 620, 636, 638, 668, 752, 752, 899, 902, 960, 973, 979, 985, 1053, 1068, 1114, 1137, 1164, 1172, 1181, 1192], "ζ = 1/4*": [30, 41, 46, 77, 79, 100, 112, 122, 124, 127, 146, 156, 161, 172, 186, 190, 198, 203, 214, 226, 252, 255, 270, 272, 292, 316, 330, 333, 344, 357, 370, 386, 410, 424, 434, 443, 452, 458, 476, 497, 532, 541, 555, 569, 585, 592, 622, 634, 644, 665, 752, 752, 899, 902, 962, 971, 980, 984, 1055, 1066, 1120, 1136, 1165, 1170, 1184, 1190], "ζ = 1/2": [56, 56, 70, 70, 80, 80, 121, 121, 129, 129, 155, 155, 171, 171, 180, 180, 195, 195, 216, 216, 252, 252, 269, 269, 306, 306, 338, 338, 343, 343, 383, 383, 428, 428, 430, 430, 450, 450, 486, 486, 537, 537, 563, 563, 588, 588, 628, 628, 655, 655, 752, 752, 900, 900, 966, 966, 982, 982, 1060, 1060, 1130, 1130, 1168, 1168, 1187, 1187]}}, "density_of_states": {"bin_width_cm-1": 100, "percent_of_modes": [8, 18, 12, 11, 12, 9, 6, 3, 1, 8, 5, 5, 2]}, "mean_frequency_cm-1": 490, "mean_frequency_by_element_cm-1": {"Cu": 202, "Pd": 189, "P": 629, "O": 534}, "debye_temperature_of_the_mean_frequency_K": 940, "widest_gap_cm-1": 133, "branch_groups": [{"branches": 40, "range_cm-1": [0, 509], "kinetic_energy_percent": {"O": 58, "Cu": 15, "Pd": 14, "P": 13}}, {"branches": 10, "range_cm-1": [527, 672], "kinetic_energy_percent": {"O": 79, "P": 17}}, {"branches": 2, "range_cm-1": [749, 762], "kinetic_energy_percent": {"O": 51, "P": 48}}, {"branches": 2, "range_cm-1": [895, 920], "kinetic_energy_percent": {"O": 78, "P": 22}}, {"branches": 4, "range_cm-1": [959, 997], "kinetic_energy_percent": {"O": 79, "P": 21}}, {"branches": 4, "range_cm-1": [1030, 1138], "kinetic_energy_percent": {"O": 71, "P": 29}}, {"branches": 4, "range_cm-1": [1156, 1236], "kinetic_energy_percent": {"O": 60, "P": 40}}], "zero_point_energy_meV_per_atom": 91.1, "vibrational_free_energy_meV_per_atom": {"50 K": 91, "100 K": 89, "200 K": 81, "298 K": 67, "600 K": -8, "1000 K": -158}, "vibrational_entropy_J_per_K_mol_atoms": {"50 K": 1.3, "100 K": 4.5, "200 K": 11.0, "298 K": 16.8, "600 K": 30.1, "1000 K": 41.7}, "isochoric_heat_capacity_J_per_K_mol_atoms": {"50 K": 2.7, "100 K": 6.7, "200 K": 12.5, "298 K": 16.2, "600 K": 21.5, "1000 K": 23.5}, "isochoric_specific_heat_at_298_K_J_per_g_K": 0.519, "mean_on_site_force_constant_N_per_m": {"Cu": 214, "Pd": 334, "P": 972, "O": 372}, "rms_displacement_along_one_axis_at_298_K_Å": {"Cu": 0.088, "Pd": 0.078, "P": 0.075, "O": 0.1}, "rms_displacement_along_one_axis_at_0_K_Å": {"Cu": 0.043, "Pd": 0.035, "P": 0.041, "O": 0.058}, "rms_displacement_by_axis_at_298_K_Å": {"Cu": {"a": 0.074, "b": 0.102, "c": 0.083}, "Pd": {"a": 0.07, "b": 0.083, "c": 0.079}, "P": {"a": 0.069, "b": 0.081, "c": 0.073}, "O": {"a": 0.086, "b": 0.109, "c": 0.1}}}, "structure": {"cell": {"a": 12.946, "b": 5.159, "c": 8.129, "beta": 99.37}, "sites": [["Cu", "4c", 0.25, 0.25, 0], ["Pd", "4a", 0, 0, 0], ["P", "8f", 0.1116, 0.3724, 0.2659], ["O", "4e", 0, 0.5142, 0.25], ["O", "8f", 0.1128, 0.265, 0.0869], ["O", "8f", 0.1155, 0.161, 0.3966], ["O", "8f", 0.1943, 0.4232, 0.8005]], "relaxed_in": "r²SCAN", "starting_structure": "a guess, made by putting other elements into another crystal's structure, and relaxing or resizing it with learned potentials"}, "ground_state": {"method": "r²SCAN", "program": "dft", "energy_above_hull_meV_per_atom": 0, "magnetic_order": "ferromagnetic", "kind_of_order_is_decided_in_this_method": false}, "notes_on_the_results": {"notes": ["The zone's boundary is listed only where a wave doubles the cell. The softest mode there has 44% of its kinetic energy on O, 23% on Pd, 19% on P and 13% on Cu. O moves furthest.", "The forces are those of its calculated ferromagnetic order at 0 K.", "The remaining notes are on the crystal's structure and ground state.", "The magnetic order is undecided, since the lowest states are too close to rank with confidence.", "The gap depends on the order: in r²SCAN and on the same k-points, another state, with opposed spins and no net moment, has a gap that is 0.17 eV wider.", "Without a U, the gap in r²SCAN of a compound with moments on an open d shell can be several times too narrow."]}, "run_times": {"this_property": ["r²SCAN single point, 164 runs (spin-polarised): from 20 s (22 atoms, 120 k-points) to 2.2 min (44 atoms, 60 k-points) on 16 vCPUs, summing to 3.1 h.", "PBEsol+U single point, 4 runs (22 atoms, spin-polarised): from 9 s (24 k-points, light settings) to 14 s (36 k-points) on 4 vCPUs (AMD EPYC), summing to 47 s.", "PBEsol+U single point, 2 runs (22 atoms, spin-polarised): 15 s (162 k-points) and 20 s (192 k-points) on 16 vCPUs (AMD EPYC).", "PBEsol+U search for the lowest filling of the orbitals, 2 runs (22 atoms, 12 k-points, spin-polarised, light settings): 9 to 29 s each on 4 vCPUs (AMD EPYC).", "PBEsol+U relaxation (22 atoms, 72 k-points, spin-polarised, 8 steps): 27 s on 16 vCPUs (Intel Xeon).", "PBEsol+U single point with band energies, 3 runs (22 atoms, 162 k-points, spin-polarised): from 14 s (bands at 10 k-points) to 35 s (bands at 148 k-points) on 16 vCPUs (AMD EPYC), summing to 68 s.", "PBEsol+U DFPT permittivity and Born charges with their ground state (22 atoms, 100 k-points, further k-points of its own for the field's response, spin-polarised): 68 s on 16 vCPUs (AMD EPYC).", "phonopy, phonon spectrum and thermal properties from given force constants (22 atoms): 10 s on 4 vCPUs (AMD EPYC).", "phonopy, phonon density of states from given force constants (22 atoms): 5 s on 4 vCPUs (AMD EPYC).", "phonopy, phonon dispersion from given force constants (22 atoms): 2 s on 4 vCPUs (AMD EPYC).", "Together these used 51 vCPU-hours."]}}